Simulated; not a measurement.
{"series": "Core-level shifts of As in rutile GeO₂", "what_changes": "its site, its partner and the charge", "about": "These values are gathered from the members' own records, and the series may have further members that aren't given here. A pair of members is compared in the methods that have both. The methods disagree on it if two put it in opposite orders, each by more than any stated margin, and it's otherwise too close to tell if one is within that margin. Signs are counted likewise. A percentage is null where the mean size is within the margin. Agreement between methods doesn't show that they're right.", "quantities": [{"quantity": "its As 3d shift, against the line of As_Ge(+1) in the same crystal, in eV", "methods_and_checks": ["Each is a ΔSCF shift in VASP, with a whole core hole, on r²SCAN's structure in a cell of 144 sites, and is positive for a higher binding energy. A small v is a vacancy. This method missed its lab check: r²SCAN's shifts of hosts' atoms were a mean 56% off those measured for the same bonds at surfaces, at interfaces and in films, mostly too large at charged defects and too small at neutral ones, and its shifts of guests were 89% off. That of Si–H in silicon had the wrong sign, and no metal's line was checked. This PAW file for As freezes the shallow 3d shell that holds the hole, which can put its shifts off, above all beside O or F. "], "members": [{"member": "Al_Ge–As_Ge(0)", "note": "The As has 6 O at 1.80 to 1.87 Å.", "r²SCAN": -0.42, "HSE06": -0.43, "PBEsol": -0.4}, {"member": "As_Ge(-1)", "note": "The As has 6 O at 2.02 to 2.03 Å.", "r²SCAN": -2.97, "HSE06": -2.9, "PBEsol": -2.7}, {"member": "As_Ge–As_Ge(0), its first As", "note": "The As has 6 O at 1.94 to 2.14 Å.", "r²SCAN": -2.52, "HSE06": -2.47, "PBEsol": -2.26}, {"member": "As_Ge–As_Ge(0), its second As", "note": "The As has 6 O at 1.77 to 1.89 Å. With the hole the far atoms feel only part of the charge that they do of a hole in the perfect crystal (63% in PBEsol). So some charge may have fallen towards that hole, or another final state may lie close by, and this shift is less sure.", "r²SCAN": -0.89, "HSE06": -0.85, "PBEsol": -0.85}, {"member": "As_Ge–F_O(0)", "note": "The As has 5 O at 1.85 to 2.12 Å and 1 F at 2.31 Å.", "r²SCAN": -2.28, "HSE06": -2.21, "PBEsol": -2.05}, {"member": "As_Ge–Ga_Ge(0)", "note": "The As has 6 O at 1.80 to 1.87 Å.", "r²SCAN": -0.45, "HSE06": -0.46, "PBEsol": -0.43}, {"member": "As_Ge–H_i(0)", "note": "The As has 6 O at 1.86 to 2.31 Å.", "r²SCAN": -2.39, "HSE06": -2.32, "PBEsol": -2.16}, {"member": "As_Ge–N_O(0)", "note": "The As has 1 N at 1.78 Å and 5 O at 1.85 to 1.90 Å.", "r²SCAN": -0.88, "HSE06": -0.88, "PBEsol": -0.82}, {"member": "As_Ge–Sb_Ge(0)", "note": "The As has 6 O at 1.91 to 2.14 Å.", "r²SCAN": -2.56, "HSE06": -2.51, "PBEsol": -2.29}, {"member": "As_Ge–Si_Ge(+1)", "note": "The As has 6 O at 1.83 to 1.86 Å.", "r²SCAN": -0.03, "HSE06": -0.03, "PBEsol": -0.03}, {"member": "As_Ge–Si_Ge(-1)", "note": "The As has 6 O at 2.02 to 2.05 Å.", "r²SCAN": -2.85, "HSE06": -2.77, "PBEsol": -2.59}, {"member": "As_Ge–v_Ge(-3)", "note": "The As has 6 O at 1.71 to 1.95 Å.", "r²SCAN": -1.79, "HSE06": -1.79, "PBEsol": -1.73}, {"member": "As_Ge–v_O(+1)", "note": "The As has 5 O at 1.90 to 2.03 Å.", "r²SCAN": -1.46, "HSE06": -1.42, "PBEsol": -1.3}, {"member": "As_Ge–v_O(-1)", "note": "The As has 5 O at 1.94 to 2.01 Å.", "r²SCAN": -2.63, "HSE06": -2.51, "PBEsol": -2.44}], "agreement": {"margin": 0.1, "all methods": {"on_each_member's_sign": {"agree": 13, "disagree": 0, "too_close_to_tell": 1}, "on_each_pair's_order": {"agree": 85, "disagree": 0, "too_close_to_tell": 6}}, "HSE06 against r²SCAN": {"on_each_member's_sign": {"agree": 13, "disagree": 0, "too_close_to_tell": 1}, "on_each_pair's_order": {"agree": 86, "disagree": 0, "too_close_to_tell": 5}, "mean_difference": 0.0407, "mean_absolute_difference_as_percent_of_the_mean_size": 2.5, "mean_absolute_difference_in_changes_between_members_as_percent_of_their_mean_size": 3.9}, "PBEsol against r²SCAN": {"on_each_member's_sign": {"agree": 13, "disagree": 0, "too_close_to_tell": 1}, "on_each_pair's_order": {"agree": 86, "disagree": 0, "too_close_to_tell": 5}, "mean_difference": 0.148, "mean_absolute_difference_as_percent_of_the_mean_size": 8.6, "mean_absolute_difference_in_changes_between_members_as_percent_of_their_mean_size": 10.5}}}]}